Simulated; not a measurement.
{"formula": "TlPtF6", "space_group": "R-3", "property": "orbital make-up of the electronic states", "method": {"name": "r²SCAN, with Löwdin's projections of the states", "program": "our DFT code", "known_error": "In our tests on 61 crystals, our DFT code and VASP agreed within 0.05 eV on a centre and 1 point on a share nine times in ten, but another choice of orbitals often changes a share by 10 to 60% of itself, and typically moves a centre by 0.1 eV, or by 0.3 for an early metal's d and 0.7 for a metal's p."}, "notes": ["Our DFT code projects the states on free atoms' orbitals, made orthogonal by Löwdin's method, and our own script averages over energy, so counts and shares are approximate.", "A shell's centre is the mean energy of the middle 80% of its filled states, over all its element's atoms, and its marks are the means around their 10% and 90% points. Its count includes its share of the bonds, so a formally empty shell has one too.", "What a shell has below the lowest energy that is counted, as in the 2s bands of N, O and F, is left out, so its count can be short.", "Energies are from the valence-band top, and states are counted down to −12 eV, or −17 for Tl 6s. A shell may have gaps between its marks, so its centre is a mean and needn't be a level. Weight in a distant band can pull a mark far out, and the centre too.", "The shares of the highest filled and the lowest empty state are means over any states that are degenerate with them. Those within 0.3 eV can differ, since a flatter band nearby can outweigh that state.", "The rest of the states lies in shells that aren't named, such as most elements' outer s, or in no orbital, as between the atoms. Most metals' empty p shells aren't projected on, so their neighbours' counts and shares take in part of that weight.", "These states are calculated without spin–orbit coupling, which would split Pt 5d and Tl 6p.", "The remaining notes are on the crystal's structure and ground state.", "In our tests on compounds of Rh, Ir, Pd, Pt or Au with oxygen or a halogen, the gap in r²SCAN was typically 30 to 50% narrower than HSE06's, which may itself be too wide."], "values": {"filled_shells": {"Tl 6s": {"electrons_per_atom": 1.3, "centre_eV": -2.68, "lower_mark_eV": -7.9, "upper_mark_eV": 0.0}, "Tl 6p": {"electrons_per_atom": 0.4, "centre_eV": -4.65, "lower_mark_eV": -7.0, "upper_mark_eV": -1.1}, "Pt 5d": {"electrons_per_atom": 7.4, "centre_eV": -3.51, "lower_mark_eV": -6.7, "upper_mark_eV": -0.5}, "F 2p": {"electrons_per_atom": 5.5, "centre_eV": -3.93, "lower_mark_eV": -6.5, "upper_mark_eV": -1.6}}, "shares_within_0.3_eV_of_the_valence_band_top_percent": {"F 2p": 42, "Tl 6s": 29, "Pt 5d": 27, "the rest": 2}, "shares_within_0.3_eV_of_the_conduction_band_bottom_percent": {"Tl 6s": 44, "F 2p": 32, "Pt 5d": 16, "Tl 6p": 1, "the rest": 7}, "shares_of_the_highest_filled_state_percent": {"F 2p": 43, "Tl 6s": 28, "Pt 5d": 28, "the rest": 2}, "shares_of_the_lowest_empty_state_percent": {"Tl 6s": 58, "F 2p": 28, "Tl 6p": 1, "the rest": 14}}, "structure": {"cell": {"a": 5.223, "c": 32.563}, "sites": [["Tl", "3a", 0, 0, 0], ["Tl", "3b", 0, 0, 0.5], ["Pt", "6c", 0, 0, 0.2388], ["F", "18f", 0.0157, 0.3606, 0.4635], ["F", "18f", 0.0076, 0.3002, 0.2726]], "relaxed_in": "r²SCAN", "starting_structure": "a guess, made by putting other elements into another crystal's structure, and relaxing or resizing it with learned potentials"}, "ground_state": {"method": "r²SCAN", "program": "our DFT code", "energy_above_hull_meV_per_atom": 9, "magnetic_order": "none"}, "run_times": {"this_property": ["Our DFT code, r²SCAN single point with density of states (16 atoms, 6×6×6 k-mesh, 13×13×13 k-mesh for the density of states): 32 s on 16 vCPUs (AMD EPYC)."]}}